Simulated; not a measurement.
{"film": "amorphous In–Ga–Zn oxide (In:Ga:Zn = 1:1:4)", "defect": "one F in place of an O", "series": "F atoms in place of O in amorphous In–Ga–Zn oxide (In:Ga:Zn = 1:1:4), from site to site", "method": "Plane-wave PAW DFT in our DFT code, at the one k-point (¼, ¼, ¼) and at the film's own fixed lattice. r²SCAN found the structures, with the middle of a smooth cutoff at 330 eV in the searches and then at 540 eV. HSE06, DD-PBE0 and HISS are single points at those structures, at 510 eV. DD-PBE0 has 1/ε∞ = 0.272 of exact exchange, by the film's calculated ε∞, and HISS is a double range-separated hybrid. An even number of electrons was relaxed without spin, and then tested for a lower magnetic state in r²SCAN, but not in the hybrids. \"HSE06, relaxed\" is no single point, but has each structure converged again in HSE06. At each charge DFT relaxed starting structures about the site. Where a first round of those gave a form of the wanted sort, with an even number of electrons, a learned potential proposed more. The lowest form of that sort was taken, which needn't be the lowest in the cell. Where hops were searched, it then settled, step by step, into any lower minimum that it reaches with its charge kept, either over less than 0.2 eV or, if that minimum is no hop away, by a way no higher than its lowest hop. The film wasn't annealed about it. At +1 it's the ion F⁻ at the chosen O's site, or within 2.5 Å of it. At −1, r²SCAN searched for a form that traps two further electrons on metals, of which one lies within 4.2 Å of that site or of the ion. Where there is none, or the level (+1/−1) lies over the conduction edge, it's a shallow donor as far as this search shows, and any such trap is at most metastable. Its starts had the ion at or beside its site, so that form and level are for an ion that has had no time to diffuse away. Parting into a neutral vacancy and a distant ion is often lower, and is estimated apart, where both were calculated. That adds the vacancy's formation energy to that of the added ion that is its cell's lowest in r²SCAN, with no interaction or barrier. Charge 0 wasn't searched, since all three traps of one electron that we tested gave it to the band in a larger cell. A hop moves the defect by over 1.5 Å, or changes which anions are bonded to each other. It keeps its charge all the way, and in r²SCAN has a barrier back of at least 0.15 eV. Ways on which the charge leaves for a band weren't aimed at, and don't count. A move of under 2.5 Å counts only if the ion both loses a metal and gains one. Changing places with an O was hardly searched. A hop may only cross the void that it's in, and leaving that can take several times as much, so the lowest doesn't show how mobile it is. Its hops were aimed at places between the film's atoms. Most leave its own site vacant, though an O may move in. Those by way of a second vacancy, which may be far lower, weren't searched. A hop's barrier is r²SCAN's highest saddle over the start, with no zero-point energy or correction for images. Where it has several, those within 0.1 eV of that one were tested too, and some lower ones, as where its prefactor is large. Its rate adds the waiting time over any of them that lengthens the wait by a quarter or more in some method. An untested one may still be the slowest. A rate is along that one way, and counts no time in any minimum but the start. A hop's end may fall further. A single hop may be undone, so these aren't the activation energies of diffusion. Climbing-image nudged elastic bands (NEBs) ran towards the likeliest neighbouring minima. A saddle was sought at each hump, and any that converged was relaxed down both sides, until saddles, or NEBs with no hump, joined the two ends, or a few rounds had run. The lowest hops found are given, with each sort of end in turn. Rates are from harmonic transition-state theory with quantum modes and no thermal expansion, times Skodje and Truhlar's tunnelling factor for a parabolic barrier. A prefactor is one saddle's rate divided by exp(−barrier/kT), so it includes the zero-point energy, which the barrier leaves out. Every method's rate has r²SCAN's prefactor, in which any other mode within 15 cm⁻¹ of zero counts as 15. The modes are the whole cell's, at the lower cutoff. Structures and charges are r²SCAN's. A way that was still unjoined after a few rounds of NEBs was dropped, unless those put it under every joined hop, in which case more were run. In, Ga and Zn count as bonded to O, F or N within 2.65, 2.35 and 2.5 Å, and to Cl within 0.35 more. Two anions are bonded within 2.1 Å, or 2.3 with Cl. A metal's count of O leaves out an added O₂. Its bond to O is broken or made if it passes that length by 0.15 Å on both sides.", "film's_making": "The film is modelled by 6 cubic, periodic and stoichiometric cells of 156 atoms, with no surface and no hydrogen of their own. A learned potential cooled each from a melt, at 10 K/ps from 1,900 to 700 K, at no pressure. 2 more of this film's cells were dropped for beginning to crystallise. r²SCAN relaxed the cells to zero pressure, though a cube keeps a shear stress of about 1 GPa, and aged them: it put a vacancy (neutral, and +2) or a proton at each O, or a hydride beside each metal atom, relaxed, undid that and relaxed again, and kept any form that was over 0.04 eV lower with no O–O or metal–metal bond. A wider search can still find lower ones. A sputtered or ALD film isn't made so, and its structure may differ.", "known_errors": "At 14 sites of seven such defects in two compositions, r²SCAN's search was repeated with about twice the starts and paths. Two, of F and Cl in an O's place, found lower starts and hadn't ended. Of the others' 14 lowest barriers, eight stayed within 0.05 eV, and six fell, by 3 to 23%, so a lower hop is often missed. Converged again in cells four times as large, in r²SCAN at the lower cutoff, 13 barriers moved by 0.06 eV (root mean square; 4% of their mean), and one of them by about 20%. Another, which moves 26 atoms, didn't converge there. At the same structures, 94 r²SCAN barriers, none of them O₂'s, differed in VASP by 0.05 eV (root mean square; 4% of their mean), and the oxide ion's by 9%. Against the RPA at the same structures, 131 barriers of F, Cl, N₂ and the oxide ion differed by 8% in r²SCAN, 4% in HSE06, 5% in DD-PBE0 and 14% in HISS (root mean squares, over their mean of 1.3 eV). These defects' prefactors weren't tested, and nor was the harmonic approximation.", "lab_check": "We know of no measured barrier or rate that is surely this defect's, so these values are unchecked.", "cell": {"atoms": "In12 Ga12 Zn48 O84", "side_Å": 12.43, "film's_density_g/cm³": 5.7}, "site": "cell 2, site 110 (Zn4), an O that was chosen at random, apart from its cell's others", "charges": [{"charge": "+1", "start": {"it_is": "a fluoride ion", "its_anions": [{"atom": "F", "its_metals_(and_how_many_O_each_has)": "Zn at 2.10 Å (4 O), Zn at 2.24 Å (3 O), Zn at 2.27 Å (3 O), Zn at 2.43 Å (4 O)", "Bader_charge_e": -0.81}]}, "search": "38 relaxations at neighbouring places, 34 NEBs and 35 saddles, some of which may be the same", "hops": [{"hop": "F moves to another place", "its_move_Å": 1.7, "its_metals": {"kept": "Zn2", "lost": "Zn2", "gained": "In"}, "from_its_site_at_the_start_and_the_end_Å": [0.2, 1.6], "an_O_ends_within_1_Å_of_where_it_was": false, "saddles_on_the_way": 1, "film's_change": {"furthest_move": "F by 1.70 Å", "move_over_0.5_Å": "1 F, 4 O and 2 Zn", "bonds_broken": "4 Zn–O", "bonds_made": "1 In–O, 1 Ga–O and 1 Zn–O"}, "saddle": {"its_unstable_mode_moves_most": "O", "its_anions": [{"atom": "F", "its_metals_(and_how_many_O_each_has)": "Zn at 2.01 Å (3 O), Zn at 2.05 Å (4 O), Zn at 2.42 Å (3 O)", "Bader_charge_e": -0.8}], "moving_O's_metals": "Zn at 1.88 Å (3 O), Zn at 1.90 Å (3 O), Zn at 1.96 Å (3 O)", "atoms_within_3.5_Å_of_the_moving_O_xyz": "O 0.00 0.00 0.00; Zn 1.46 -0.69 0.96; Zn -0.26 -0.78 -1.71; Zn -0.77 1.50 1.00; Zn -2.26 -1.11 0.37; Zn 1.42 2.11 -0.96; F -0.97 2.47 -0.75; O -2.52 0.66 1.26; O -2.06 -1.33 -1.56; O 2.64 -1.47 -0.36; O 1.92 0.01 2.61; O 1.82 2.56 0.83; Zn 2.49 -0.70 -2.16; O 0.90 -1.32 -3.02", "imaginary_wavenumber_cm⁻¹": 121}, "end": {"it_is": "a fluoride ion", "its_anions": [{"atom": "F", "its_metals_(and_how_many_O_each_has)": "Zn at 1.98 Å (3 O), Zn at 2.11 Å (4 O), In at 2.33 Å (5 O)", "Bader_charge_e": -0.8}]}, "end_over_the_start_eV": {"r²SCAN": -0.09, "HSE06": 0.0, "DD-PBE0": 0.0, "HISS": -0.02, "HSE06, relaxed": 0.01}, "barrier_eV": {"r²SCAN": 0.29, "HSE06": 0.34, "DD-PBE0": 0.35, "HISS": 0.37, "HSE06, relaxed": 0.35}, "barrier's_range_across_methods": {"eV": 0.08, "percent_of_their_mean": 24}, "zero-point_change_eV": -0.03, "rates": {"100 °C": {"prefactor_THz": 130.0, "log10_of_the_rate_per_second": {"r²SCAN": 10.2, "HSE06": 9.5, "DD-PBE0": 9.4, "HISS": 9.1, "HSE06, relaxed": 9.4}, "range_in_decades": 1.1}, "250 °C": {"prefactor_THz": 130.0, "log10_of_the_rate_per_second": {"r²SCAN": 11.3, "HSE06": 10.8, "DD-PBE0": 10.7, "HISS": 10.5, "HSE06, relaxed": 10.7}, "range_in_decades": 0.8}, "400 °C": {"prefactor_THz": 130.0, "log10_of_the_rate_per_second": {"r²SCAN": 11.9, "HSE06": 11.5, "DD-PBE0": 11.5, "HISS": 11.3, "HSE06, relaxed": 11.5}, "range_in_decades": 0.6}}}], "barriers_of_the_other_hops_that_were_found,_in_r²SCAN_at_the_lower_cutoff_eV": [1.25, 2.3, 3.06], "notes": ["While its hops were searched, it settled 0.13 eV under the first search's lowest form, in r²SCAN, and they start from there.", "r²SCAN's search also met a minimum 0.48 eV under the start, with the defect 3.1 Å away and 6 of the atoms moved by over 0.5 Å."]}], "note_on_the_runs": "A run of rough relaxations has up to four, with the time of all and the steps of the longest.", "run_times": ["rough r²SCAN relaxations of a search, in our DFT code, 11 runs (156 atoms): 203 to 1,362 s each on 4 vCPUs (AMD EPYC, AMD EPYC 9755, Intel Xeon).", "rough r²SCAN bands, with their saddles and descents, in our DFT code, 34 runs (156 atoms): 177 to 4,527 s each on 4 vCPUs (AMD EPYC, AMD EPYC 9755, Intel Xeon).", "r²SCAN saddle search and single point, in our DFT code (156 atoms): 299 s on 8 vCPUs (AMD EPYC 9755).", "single points in HSE06, DD-PBE0, HISS, with the search for lower states, in our DFT code, 2 runs (156 atoms): 46 to 75 s each on one H100.", "HSE06 saddle search and single point, in our DFT code (156 atoms): 34 s on one H100.", "r²SCAN relaxation and single point, in our DFT code (156 atoms): 123 s on 8 vCPUs (AMD EPYC).", "HSE06 relaxation and single point, in our DFT code (156 atoms): 24 s on one H100.", "the whole cell's rough r²SCAN force constants, by finite differences, in our DFT code, 3 runs (156 atoms): 161 to 251 s each on one H100.", "single points in r²SCAN, HSE06, DD-PBE0, HISS, with the search for lower states, in our DFT code, 2 runs (156 atoms): 52 to 55 s each on one H100."]}